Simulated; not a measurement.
{"series": "Diffusion of V along grain boundaries of Ir (fcc)", "what_changes": "the boundary", "about": "These values are gathered from the members' own records, and the series may have further members that aren't given here. A pair of members is compared in the methods that have both. The methods disagree on it if two put it in opposite orders, each by more than any stated margin, and it's otherwise too close to tell if one is within that margin. Signs are counted likewise. A percentage is null where the mean size is within the margin. Agreement between methods doesn't show that they're right.", "quantities": [{"quantity": "activation energy in the easiest direction, in eV", "methods_and_checks": ["r²SCAN forms and saddles in the DFT code, from a learned potential's search, with the other methods as single points on those structures, scaled to their own lattices. They're at 0 K, with one defect in a small periodic cell. Each activation energy counts from the lowest state in its own cell, so a boundary that binds the mover can have a higher one than the crystal and still carry more. H, B, C, N and O were made to travel only as interstitials. This sort missed its lab check, of activation energies in metals. Differences between guests in one metal were off by 0.41 eV, or 148% of their measured size. Differences between metals' self-diffusion were off by 0.50 eV, or 54% of their measured size. Most guests' measurements are of the triple product, which includes segregation, and were compared with the route's top over the guest in the perfect crystal. The median of three of our higher-energy boundaries stood for a polycrystal. Each was taken in its easiest direction, though a real polycrystal needs the harder ones too."], "members": [{"member": "Σ11 (113)[1-10] symmetric tilt boundary", "r²SCAN": 2.74, "PBEsol": 3.0, "RPBE": 2.57}, {"member": "Σ5 (210)[001] symmetric tilt boundary", "r²SCAN": 2.91, "PBEsol": 2.97, "RPBE": 2.69}, {"member": "Σ5 (310)[001] symmetric tilt boundary", "r²SCAN": 2.38, "PBEsol": 2.38, "RPBE": 2.16}], "agreement": {"margin": 0.05, "all methods": {"on_each_member's_sign": {"agree": 3, "disagree": 0}, "on_each_pair's_order": {"agree": 2, "disagree": 0, "too_close_to_tell": 1}}, "PBEsol against r²SCAN": {"on_each_member's_sign": {"agree": 3, "disagree": 0}, "on_each_pair's_order": {"agree": 2, "disagree": 0, "too_close_to_tell": 1}, "mean_difference": 0.107, "mean_absolute_difference_as_percent_of_the_mean_size": 4.0, "mean_absolute_difference_in_changes_between_members_as_percent_of_their_mean_size": 49.1}, "RPBE against r²SCAN": {"on_each_member's_sign": {"agree": 3, "disagree": 0}, "on_each_pair's_order": {"agree": 3, "disagree": 0}, "mean_difference": -0.203, "mean_absolute_difference_as_percent_of_the_mean_size": 7.6, "mean_absolute_difference_in_changes_between_members_as_percent_of_their_mean_size": 9.4}}}, {"quantity": "segregation energy of the lowest state, in eV (negative where it's bound)", "methods_and_checks": ["r²SCAN forms and saddles in the DFT code, from a learned potential's search, with the other methods as single points on those structures, scaled to their own lattices. They're at 0 K, with one defect in a small periodic cell. Each activation energy counts from the lowest state in its own cell, so a boundary that binds the mover can have a higher one than the crystal and still carry more. H, B, C, N and O were made to travel only as interstitials. This sort missed its lab check, of activation energies in metals. Differences between guests in one metal were off by 0.41 eV, or 148% of their measured size. Differences between metals' self-diffusion were off by 0.50 eV, or 54% of their measured size. Most guests' measurements are of the triple product, which includes segregation, and were compared with the route's top over the guest in the perfect crystal. The median of three of our higher-energy boundaries stood for a polycrystal. Each was taken in its easiest direction, though a real polycrystal needs the harder ones too."], "members": [{"member": "Σ11 (113)[1-10] symmetric tilt boundary", "r²SCAN": 0.0, "PBEsol": -0.01, "RPBE": -0.01}, {"member": "Σ5 (210)[001] symmetric tilt boundary", "r²SCAN": -0.08, "PBEsol": -0.08, "RPBE": -0.07}, {"member": "Σ5 (310)[001] symmetric tilt boundary", "r²SCAN": -0.22, "PBEsol": -0.21, "RPBE": -0.2}], "agreement": {"margin": 0.05, "all methods": {"on_each_member's_sign": {"agree": 2, "disagree": 0, "too_close_to_tell": 1}, "on_each_pair's_order": {"agree": 3, "disagree": 0}}, "PBEsol against r²SCAN": {"on_each_member's_sign": {"agree": 2, "disagree": 0, "too_close_to_tell": 1}, "on_each_pair's_order": {"agree": 3, "disagree": 0}, "mean_difference": 0.0, "mean_absolute_difference_as_percent_of_the_mean_size": 6.7, "mean_absolute_difference_in_changes_between_members_as_percent_of_their_mean_size": 9.1}, "RPBE against r²SCAN": {"on_each_member's_sign": {"agree": 2, "disagree": 0, "too_close_to_tell": 1}, "on_each_pair's_order": {"agree": 3, "disagree": 0}, "mean_difference": 0.00667, "mean_absolute_difference_as_percent_of_the_mean_size": 13.3, "mean_absolute_difference_in_changes_between_members_as_percent_of_their_mean_size": 13.6}}}, {"quantity": "activation energy in the easiest direction less the perfect crystal's, in eV", "methods_and_checks": ["r²SCAN forms and saddles in the DFT code, from a learned potential's search, with the other methods as single points on those structures, scaled to their own lattices. They're at 0 K, with one defect in a small periodic cell. Each activation energy counts from the lowest state in its own cell, so a boundary that binds the mover can have a higher one than the crystal and still carry more. H, B, C, N and O were made to travel only as interstitials. This sort missed its lab check, of activation energies in metals. Differences between guests in one metal were off by 0.41 eV, or 148% of their measured size. Differences between metals' self-diffusion were off by 0.50 eV, or 54% of their measured size. Most guests' measurements are of the triple product, which includes segregation, and were compared with the route's top over the guest in the perfect crystal. The median of three of our higher-energy boundaries stood for a polycrystal. Each was taken in its easiest direction, though a real polycrystal needs the harder ones too."], "members": [{"member": "Σ11 (113)[1-10] symmetric tilt boundary", "r²SCAN": -1.61, "PBEsol": -1.72, "RPBE": -1.54}, {"member": "Σ5 (210)[001] symmetric tilt boundary", "r²SCAN": -1.44, "PBEsol": -1.75, "RPBE": -1.42}, {"member": "Σ5 (310)[001] symmetric tilt boundary", "r²SCAN": -1.97, "PBEsol": -2.34, "RPBE": -1.95}], "agreement": {"margin": 0.05, "all methods": {"on_each_member's_sign": {"agree": 3, "disagree": 0}, "on_each_pair's_order": {"agree": 2, "disagree": 0, "too_close_to_tell": 1}}, "PBEsol against r²SCAN": {"on_each_member's_sign": {"agree": 3, "disagree": 0}, "on_each_pair's_order": {"agree": 2, "disagree": 0, "too_close_to_tell": 1}, "mean_difference": -0.263, "mean_absolute_difference_as_percent_of_the_mean_size": 15.7, "mean_absolute_difference_in_changes_between_members_as_percent_of_their_mean_size": 49.1}, "RPBE against r²SCAN": {"on_each_member's_sign": {"agree": 3, "disagree": 0}, "on_each_pair's_order": {"agree": 3, "disagree": 0}, "mean_difference": 0.0367, "mean_absolute_difference_as_percent_of_the_mean_size": 2.2, "mean_absolute_difference_in_changes_between_members_as_percent_of_their_mean_size": 9.4}}}, {"quantity": "activation energy of that mover's dilute flux in the easiest direction less the perfect crystal's, in eV (with the segregation energy counted)", "methods_and_checks": ["r²SCAN forms and saddles in the DFT code, from a learned potential's search, with the other methods as single points on those structures, scaled to their own lattices. They're at 0 K, with one defect in a small periodic cell. Each activation energy counts from the lowest state in its own cell, so a boundary that binds the mover can have a higher one than the crystal and still carry more. H, B, C, N and O were made to travel only as interstitials. This sort missed its lab check, of activation energies in metals. Differences between guests in one metal were off by 0.41 eV, or 148% of their measured size. Differences between metals' self-diffusion were off by 0.50 eV, or 54% of their measured size. Most guests' measurements are of the triple product, which includes segregation, and were compared with the route's top over the guest in the perfect crystal. The median of three of our higher-energy boundaries stood for a polycrystal. Each was taken in its easiest direction, though a real polycrystal needs the harder ones too."], "members": [{"member": "Σ11 (113)[1-10] symmetric tilt boundary", "r²SCAN": -1.61, "PBEsol": -1.73, "RPBE": -1.54}, {"member": "Σ5 (210)[001] symmetric tilt boundary", "r²SCAN": -1.52, "PBEsol": -1.83, "RPBE": -1.49}, {"member": "Σ5 (310)[001] symmetric tilt boundary", "r²SCAN": -2.19, "PBEsol": -2.54, "RPBE": -2.14}], "agreement": {"margin": 0.05, "all methods": {"on_each_member's_sign": {"agree": 3, "disagree": 0}, "on_each_pair's_order": {"agree": 2, "disagree": 1}}, "PBEsol against r²SCAN": {"on_each_member's_sign": {"agree": 3, "disagree": 0}, "on_each_pair's_order": {"agree": 2, "disagree": 1}, "mean_difference": -0.26, "mean_absolute_difference_as_percent_of_the_mean_size": 14.7, "mean_absolute_difference_in_changes_between_members_as_percent_of_their_mean_size": 34.3}, "RPBE against r²SCAN": {"on_each_member's_sign": {"agree": 3, "disagree": 0}, "on_each_pair's_order": {"agree": 2, "disagree": 0, "too_close_to_tell": 1}, "mean_difference": 0.05, "mean_absolute_difference_as_percent_of_the_mean_size": 2.8, "mean_absolute_difference_in_changes_between_members_as_percent_of_their_mean_size": 6.0}}}]}